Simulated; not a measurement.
{"material": "I4₁/amd ZrSiO₄(100) on Fm-3m CaF₂(111)", "family": "junctions of semiconductors and insulators", "design": {"substrate": "CaF2", "film": "ZrSiO4", "fit": 1}, "method": "One abrupt interface between two stoichiometric slabs in vacuum, at 0 K, with the film strained to the substrate. Indices are on the axes of each space group's standard setting. Each crystal was relaxed beforehand in r²SCAN+rVV10 in VASP. The learned potential PET-MAD ranked its faces and endings, and with D3 chose the arrangement, and but for magnetic metals and some other magnets set the film's thinning and inner displacements and each slab's far face, which DFT holds as they are. r²SCAN+rVV10 in our DFT code (PAW, 480 eV, dipole correction) relaxed up to 6 Å on each side of the interface, and the same atoms of each slab alone, for up to three pairs of endings. The values are those of the pair with the highest work of separation less the cost of its two cuts, which is the potential's less what the bare slabs gain in DFT. Band edges are those of the unstrained bulk crystals in HSE06, plus any spin–orbit shift from r²SCAN in VASP, lined up by the atoms' potentials in each slab's middle, and followed to the interface along any field there.", "check_against_measurements": {"summary": "The valence offsets were compared with published measurements on 103 pairs, whatever face was measured, and the conduction offsets on 40, many of them derived from measured gaps. They were 0.91 and 0.93 eV off (root mean square). Half of the valence offsets were within 0.38 eV, but 19 missed by over 1 eV, and the worst by 3.9 eV. Sorted afterwards, those with a face that is said to be made neutral by a partly filled plane, or with a warning of a field, did no better than predicting no change, and those with a gap of over 6 eV were about 1.2 eV off. The work and the dipole are unchecked. About a fifth of the library was added after this comparison: most of its magnets, ordered alloys and semimetals, every crystal of over 24 atoms, and those with Pr, Nd or a noble gas.", "properties": {"valence offset": {"bar": "missed, with a mean error in a change of 0.92 eV, against a bar of 0.35 and 1.76 for predicting no change", "least_change_taken_as_resolved": "0.95 eV"}, "conduction offset": {"bar": "missed, with a mean error in a change of 0.70 eV, against a bar of 0.35 and 1.42 for predicting no change", "least_change_taken_as_resolved": "0.95 eV"}}}, "known_limit": "Our DFT code often warns that a k-mesh, which is shifted off Γ, lacks the crystal's symmetry. For 107 bulk crystals with that warning, the HSE06 gaps were within 0.1 eV of VASP's. Its effect on the slabs is untested.", "warnings": ["Nothing tests how far the two crystals would react in time, or whether this interface could be grown. Other faces, endings or oxygen contents can give very different values."], "caution": "Some of these results are doubtful; see the notes after them.", "substrate": {"formula": "CaF2", "space_group": "Fm-3m", "lattice_lengths_A": [5.427, 5.427, 5.427], "face": "(111)", "cells_in_the_ending": 1, "outer_planes_before_relaxing": "F, Ca at 0.8 Å, F at 1.6 Å", "on_the_relaxed_bare_face": "each element's outermost atom lies at a depth of 0.0 Å for F and 0.8 Å for Ca", "hse06_gap_eV": 9.49, "r2scan_rvv10_gap_without_spin_orbit_coupling_eV": 7.94, "spin_orbit_coupling_included": false, "bare_ionisation_energy_eV": 9.65, "bare_electron_affinity_eV": 0.16}, "film": {"formula": "ZrSiO4", "space_group": "I4_1/amd", "lattice_lengths_A": [6.605, 6.605, 5.99], "face": "(100)", "cells_in_the_ending": 1, "outer_planes_before_relaxing": "O₂, Zr₂Si₂O₄ at 1.2 Å, O₂ at 2.4 Å", "on_the_relaxed_bare_face": "each element's outermost atom lies at a depth of 0.0 Å for O, 1.1 Å for Si and 1.3 Å for Zr", "note": "The lattice lengths are the unstrained crystal's, and the bare levels the strained film's.", "hse06_gap_eV": 6.49, "r2scan_rvv10_gap_without_spin_orbit_coupling_eV": 5.27, "spin_orbit_coupling_included": true, "bare_ionisation_energy_eV": 9.13, "bare_electron_affinity_eV": 2.64}, "fit": "2 cells of ZrSiO₄(100) on 6 of CaF₂(111), with [010] along [1-21], in 76.5 Å² and 252 atoms; the film is strained by +0.6% and −3.9% in the plane and +1.5% along its normal", "values": {"valence_offset_eV": 1.34, "conduction_offset_eV": -1.66, "work_of_separation_J_per_m2": 0.97, "shortest_distance_across_A": 2.06, "interface_dipole_eV": 0.82, "alignment": "straddling (type I), with the lower conduction edge in ZrSiO₄ and the higher valence edge in ZrSiO₄"}, "standard_errors": {}, "definitions": {"valence_offset_eV": "The film's valence edge less the substrate's.", "conduction_offset_eV": "The film's conduction edge less the substrate's.", "work_of_separation_J_per_m2": "The energy to part the interface into two relaxed slabs, with the film still strained.", "shortest_distance_across_A": "The shortest distance between an atom of the substrate and one of the film.", "interface_dipole_eV": "How far joining raises the film's levels against the substrate's, from where a common vacuum level puts them."}, "search": ["the learned potential PET-MAD, with D3's dispersion, relaxed 32 placings, and has a work of separation of 0.96 J/m² for this one", "CaF₂ ends, before relaxing and in one cell of its face, in F, Ca at 0.8 Å, F at 1.6 Å", "ZrSiO₄ ends, before relaxing and in one cell of its face, in O₂, Zr₂Si₂O₄ at 1.2 Å, O₂ at 2.4 Å"], "other_endings": [], "bonding": "shortest distance across 2.06 Å (Zr–F, the film's atom first); contacts within 1.17 times their covalent radii and 0.7 Å of both atoms' shortest: Zr–F 5.2 per nm² at 2.06–2.22 Å, O–Ca 6.5 per nm² at 2.42–2.78 Å", "structure": {"cell_A": [[0.0, 6.647, 0.0], [-11.512, 0.0, 0.0], [0.0, 0.0, 51.2]], "symbols": "F Ca F F Ca F F Ca F F Ca F F Ca F F Ca F F Ca F F Ca F F Ca F F Ca F F Ca F F Ca F F Ca F F Ca F F Ca F F Ca F F Ca F F Ca F F Ca F F Ca F F Ca F F Ca F F Ca F F Ca F F Ca F F Ca F F Ca F F Ca F F Ca F F Ca F F Ca F F Ca F F Ca F F Ca F F Ca F F Ca F O O Zr Zr Si Si O O O O O O O O Zr Zr Si Si O O O O O O O O Zr Zr Si Si O O O O O O O O Zr Zr Si Si O O O O O O O O Zr Zr Si Si O O O O O O O O Zr Zr Si Si O O O O O O O O Zr Zr Si Si O O O O O O O O Zr Zr Si Si O O O O O O O O Zr Zr Si Si O O O O O O O O Zr Zr Si Si O O O O O O O O Zr Zr Si Si O O O O O O O O Zr Zr Si Si O O O O O O", "substrate_atoms": 108, "positions_from_the_learned_potential_A": [[-7.67, 0.0, 6.76], [-5.75, 1.11, 7.56], [-7.67, 2.22, 8.36], [-5.76, 1.11, 9.9], [-7.68, 2.21, 10.68], [-7.67, 6.64, 11.47], [-7.67, 2.22, 13.04], [-7.67, 0.0, 13.82], [-5.76, 1.11, 14.61], [-7.67, 0.0, 16.17], [-5.76, 1.11, 16.96], [-7.67, 2.22, 17.74], [-5.78, 1.14, 19.31], [-7.7, 2.23, 20.09], [-7.7, 6.58, 20.8], [-7.45, 2.37, 22.37], [-7.88, 6.53, 23.02], [-7.8, 1.45, 24.58], [-9.59, 3.33, 6.76], [-7.67, 4.43, 7.56], [-9.59, 5.54, 8.36], [-7.67, 4.43, 9.9], [-9.6, 5.54, 10.68], [-9.59, 3.32, 11.47], [-9.59, 5.54, 13.04], [-9.59, 3.32, 13.82], [-7.67, 4.43, 14.61], [-9.59, 3.32, 16.17], [-7.67, 4.43, 16.96], [-9.59, 5.54, 17.74], [-7.69, 4.41, 19.3], [-9.63, 5.51, 20.07], [-9.6, 3.31, 20.91], [-9.7, 5.18, 22.69], [-9.51, 3.03, 23.35], [-7.59, 4.51, 24.36], [-3.83, 0.0, 6.76], [-1.92, 1.11, 7.56], [-3.83, 2.22, 8.36], [-1.92, 1.11, 9.9], [-3.84, 2.21, 10.68], [-3.84, 6.64, 11.47], [-3.84, 2.22, 13.04], [-3.84, 0.0, 13.82], [-1.92, 1.11, 14.61], [-3.84, 0.0, 16.17], [-1.92, 1.11, 16.96], [-3.84, 2.22, 17.74], [-1.91, 1.13, 19.33], [-3.87, 2.22, 20.08], [-3.88, 6.64, 20.82], [-4.05, 1.96, 22.51], [-3.8, 6.53, 23.29], [-2.05, 1.2, 24.43], [-5.75, 3.33, 6.76], [-3.84, 4.43, 7.56], [-5.75, 5.54, 8.36], [-3.84, 4.43, 9.9], [-5.76, 5.54, 10.68], [-5.76, 3.32, 11.47], [-5.76, 5.54, 13.04], [-5.76, 3.32, 13.82], [-3.84, 4.43, 14.61], [-5.76, 3.32, 16.17], [-3.84, 4.43, 16.96], [-5.76, 5.54, 17.74], [-3.8, 4.42, 19.28], [-5.73, 5.56, 20.06], [-5.71, 3.42, 20.85], [-5.88, 5.79, 22.56], [-5.7, 3.49, 23.18], [-3.78, 4.44, 22.7], [-11.51, 0.0, 6.76], [-9.59, 1.11, 7.56], [-11.51, 2.22, 8.36], [-9.59, 1.11, 9.9], [-0.0, 2.21, 10.68], [-11.51, 6.64, 11.47], [-11.51, 2.22, 13.04], [0.0, 0.0, 13.82], [-9.59, 1.11, 14.61], [0.0, 0.0, 16.17], [-9.59, 1.11, 16.96], [-11.51, 2.22, 17.74], [-9.58, 1.11, 19.28], [-11.47, 2.19, 20.13], [-11.44, 6.63, 20.85], [-0.13, 2.37, 22.73], [-11.41, 0.0, 23.31], [-9.62, 1.02, 22.45], [-1.91, 3.33, 6.76], [-11.51, 4.43, 7.56], [-1.91, 5.54, 8.36], [-11.51, 4.43, 9.9], [-1.92, 5.54, 10.68], [-1.92, 3.32, 11.47], [-1.92, 5.54, 13.04], [-1.92, 3.32, 13.82], [-11.51, 4.43, 14.61], [-1.92, 3.32, 16.17], [-11.51, 4.43, 16.96], [-1.92, 5.54, 17.74], [-0.02, 4.4, 19.32], [-1.93, 5.57, 20.11], [-1.92, 3.3, 20.92], [-1.81, 6.12, 22.35], [-2.15, 3.1, 23.12], [-1.78, 4.81, 24.51], [-7.19, 4.65, 44.44], [-8.2, 1.33, 44.44], [-4.06, 1.33, 43.18], [-5.57, 4.65, 43.18], [-2.61, 4.65, 43.36], [-7.02, 1.33, 43.36], [-3.71, 3.45, 43.37], [-5.92, 2.53, 43.37], [-3.71, 5.85, 43.37], [-5.92, 0.13, 43.37], [-7.95, 1.33, 42.0], [-7.43, 4.65, 42.0], [-4.49, 1.33, 41.12], [-5.15, 4.65, 41.12], [-6.99, 4.65, 39.9], [-2.64, 1.33, 39.9], [-5.53, 1.33, 39.89], [-4.1, 4.65, 39.89], [-6.56, 0.1, 39.89], [-3.07, 5.88, 39.89], [-6.56, 2.56, 39.89], [-3.07, 3.42, 39.89], [-5.13, 4.65, 38.66], [-4.5, 1.33, 38.66], [-7.38, 4.66, 37.78], [-8.0, 1.33, 37.78], [-4.1, 1.33, 36.54], [-5.53, 4.65, 36.54], [-2.65, 4.65, 36.54], [-6.98, 1.33, 36.54], [-3.69, 3.42, 36.54], [-5.94, 2.56, 36.54], [-3.69, 5.88, 36.54], [-5.94, 0.1, 36.54], [-8.01, 1.33, 35.3], [-7.38, 4.65, 35.3], [-4.5, 1.33, 34.43], [-5.13, 4.65, 34.43], [-6.97, 4.65, 33.19], [-2.65, 1.33, 33.19], [-5.53, 1.33, 33.19], [-4.1, 4.65, 33.19], [-6.56, 0.1, 33.19], [-3.07, 5.89, 33.19], [-6.56, 2.56, 33.19], [-3.06, 3.42, 33.19], [-5.13, 4.65, 31.95], [-4.5, 1.33, 31.95], [-7.38, 4.66, 31.07], [-8.0, 1.33, 31.07], [-4.1, 1.33, 29.84], [-5.53, 4.65, 29.83], [-2.65, 4.65, 29.84], [-6.97, 1.33, 29.85], [-3.69, 3.42, 29.84], [-5.94, 2.56, 29.84], [-3.69, 5.88, 29.83], [-5.94, 0.1, 29.84], [-8.01, 1.33, 28.62], [-7.38, 4.65, 28.6], [-4.5, 1.33, 27.74], [-5.12, 4.63, 27.73], [-6.96, 4.64, 26.49], [-2.67, 1.31, 26.51], [-5.51, 1.31, 26.47], [-4.12, 4.64, 26.46], [-6.56, 0.09, 26.51], [-3.08, 5.87, 26.5], [-6.55, 2.55, 26.53], [-3.07, 3.41, 26.42], [-5.18, 4.65, 25.24], [-4.47, 1.29, 25.24], [-1.43, 4.65, 44.44], [-2.44, 1.33, 44.44], [-9.82, 1.33, 43.18], [-11.33, 4.65, 43.18], [-8.36, 4.65, 43.36], [-1.27, 1.33, 43.36], [-9.47, 3.45, 43.37], [-0.16, 2.53, 43.37], [-9.47, 5.85, 43.37], [-0.16, 0.13, 43.37], [-2.2, 1.33, 42.0], [-1.68, 4.65, 42.0], [-10.24, 1.33, 41.12], [-10.9, 4.65, 41.12], [-1.24, 4.65, 39.9], [-8.39, 1.33, 39.9], [-11.28, 1.33, 39.89], [-9.86, 4.65, 39.89], [-0.8, 0.1, 39.89], [-8.83, 5.88, 39.89], [-0.8, 2.56, 39.89], [-8.83, 3.42, 39.89], [-10.88, 4.65, 38.66], [-10.26, 1.33, 38.66], [-1.63, 4.66, 37.78], [-2.25, 1.33, 37.78], [-9.85, 1.33, 36.54], [-11.29, 4.65, 36.54], [-8.41, 4.65, 36.54], [-1.22, 1.33, 36.54], [-9.44, 3.42, 36.54], [-0.19, 2.56, 36.54], [-9.44, 5.88, 36.54], [-0.19, 0.1, 36.54], [-2.25, 1.33, 35.3], [-1.62, 4.65, 35.3], [-10.26, 1.33, 34.43], [-10.88, 4.65, 34.43], [-1.22, 4.65, 33.19], [-8.41, 1.33, 33.19], [-11.28, 1.33, 33.19], [-9.86, 4.65, 33.19], [-0.81, 0.1, 33.19], [-8.82, 5.89, 33.19], [-0.81, 2.56, 33.19], [-8.82, 3.42, 33.19], [-10.88, 4.65, 31.95], [-10.26, 1.33, 31.95], [-1.63, 4.66, 31.07], [-2.25, 1.33, 31.07], [-9.86, 1.33, 29.85], [-11.28, 4.65, 29.83], [-8.41, 4.65, 29.83], [-1.22, 1.33, 29.84], [-9.44, 3.42, 29.84], [-0.18, 2.56, 29.85], [-9.44, 5.88, 29.84], [-0.18, 0.1, 29.84], [-2.25, 1.33, 28.61], [-1.62, 4.65, 28.6], [-10.27, 1.34, 27.73], [-10.86, 4.66, 27.73], [-1.2, 4.66, 26.5], [-8.42, 1.33, 26.55], [-11.27, 1.35, 26.46], [-9.88, 4.67, 26.44], [-0.8, 0.11, 26.5], [-8.81, 5.88, 26.44], [-0.82, 2.56, 26.47], [-8.83, 3.42, 26.44], [-10.91, 4.66, 25.22], [-10.25, 1.33, 25.22]], "relaxed_positions_A": [[-7.67, 0.0, 6.76], [-5.75, 1.11, 7.56], [-7.67, 2.22, 8.36], [-5.76, 1.11, 9.9], [-7.68, 2.21, 10.68], [-7.67, 6.64, 11.47], [-7.67, 2.22, 13.04], [-7.67, 0.0, 13.82], [-5.76, 1.11, 14.61], [-7.67, 0.0, 16.17], [-5.76, 1.11, 16.96], [-7.67, 2.22, 17.74], [-5.78, 1.14, 19.31], [-7.7, 2.22, 20.08], [-7.7, 6.58, 20.8], [-7.45, 2.37, 22.36], [-7.88, 6.52, 23.01], [-7.8, 1.45, 24.57], [-9.59, 3.33, 6.76], [-7.67, 4.43, 7.56], [-9.59, 5.54, 8.36], [-7.67, 4.43, 9.9], [-9.6, 5.54, 10.68], [-9.59, 3.32, 11.47], [-9.59, 5.54, 13.04], [-9.59, 3.32, 13.82], [-7.67, 4.43, 14.61], [-9.59, 3.32, 16.17], [-7.67, 4.43, 16.96], [-9.59, 5.54, 17.74], [-7.69, 4.41, 19.3], [-9.63, 5.51, 20.07], [-9.6, 3.31, 20.9], [-9.7, 5.18, 22.66], [-9.51, 3.02, 23.34], [-7.59, 4.51, 24.34], [-3.83, 0.0, 6.76], [-1.92, 1.11, 7.56], [-3.83, 2.22, 8.36], [-1.92, 1.11, 9.9], [-3.84, 2.21, 10.68], [-3.84, 6.64, 11.47], [-3.84, 2.22, 13.04], [-3.84, 0.0, 13.82], [-1.92, 1.11, 14.61], [-3.84, 0.0, 16.17], [-1.92, 1.11, 16.96], [-3.84, 2.22, 17.74], [-1.91, 1.13, 19.33], [-3.86, 2.21, 20.07], [-3.88, 6.64, 20.81], [-4.04, 1.96, 22.5], [-3.8, 6.52, 23.28], [-2.05, 1.2, 24.42], [-5.75, 3.33, 6.76], [-3.84, 4.43, 7.56], [-5.75, 5.54, 8.36], [-3.84, 4.43, 9.9], [-5.76, 5.54, 10.68], [-5.76, 3.32, 11.47], [-5.76, 5.54, 13.04], [-5.76, 3.32, 13.82], [-3.84, 4.43, 14.61], [-5.76, 3.32, 16.17], [-3.84, 4.43, 16.96], [-5.76, 5.54, 17.74], [-3.81, 4.42, 19.28], [-5.73, 5.56, 20.05], [-5.71, 3.42, 20.85], [-5.88, 5.78, 22.55], [-5.7, 3.48, 23.17], [-3.78, 4.43, 22.69], [-11.51, 0.0, 6.76], [-9.59, 1.11, 7.56], [-11.51, 2.22, 8.36], [-9.59, 1.11, 9.9], [-0.0, 2.21, 10.68], [-11.51, 6.64, 11.47], [-11.51, 2.22, 13.04], [0.0, 0.0, 13.82], [-9.59, 1.11, 14.61], [0.0, 0.0, 16.17], [-9.59, 1.11, 16.96], [-11.51, 2.22, 17.74], [-9.58, 1.11, 19.28], [-11.47, 2.18, 20.12], [-11.44, 6.63, 20.84], [-0.14, 2.37, 22.71], [-11.4, -0.0, 23.3], [-9.62, 1.02, 22.44], [-1.91, 3.33, 6.76], [-11.51, 4.43, 7.56], [-1.91, 5.54, 8.36], [-11.51, 4.43, 9.9], [-1.92, 5.54, 10.68], [-1.92, 3.32, 11.47], [-1.92, 5.54, 13.04], [-1.92, 3.32, 13.82], [-11.51, 4.43, 14.61], [-1.92, 3.32, 16.17], [-11.51, 4.43, 16.96], [-1.92, 5.54, 17.74], [-0.02, 4.4, 19.32], [-1.93, 5.57, 20.1], [-1.92, 3.3, 20.9], [-1.8, 6.11, 22.35], [-2.14, 3.11, 23.11], [-1.79, 4.8, 24.5], [-7.18, 4.65, 44.43], [-8.2, 1.33, 44.42], [-4.06, 1.33, 43.16], [-5.57, 4.65, 43.16], [-2.6, 4.65, 43.34], [-7.02, 1.33, 43.34], [-3.71, 3.45, 43.35], [-5.92, 2.53, 43.35], [-3.71, 5.85, 43.35], [-5.92, 0.13, 43.35], [-7.95, 1.33, 41.98], [-7.43, 4.65, 41.98], [-4.48, 1.33, 41.1], [-5.14, 4.65, 41.1], [-6.99, 4.65, 39.88], [-2.64, 1.33, 39.88], [-5.53, 1.33, 39.87], [-4.1, 4.65, 39.87], [-6.56, 0.1, 39.87], [-3.07, 5.89, 39.87], [-6.56, 2.56, 39.87], [-3.07, 3.42, 39.87], [-5.13, 4.65, 38.64], [-4.5, 1.33, 38.64], [-7.38, 4.66, 37.76], [-8.0, 1.33, 37.76], [-4.1, 1.33, 36.52], [-5.53, 4.65, 36.52], [-2.65, 4.65, 36.52], [-6.98, 1.33, 36.52], [-3.69, 3.42, 36.52], [-5.94, 2.56, 36.52], [-3.69, 5.88, 36.52], [-5.94, 0.1, 36.52], [-8.01, 1.33, 35.28], [-7.38, 4.65, 35.28], [-4.5, 1.33, 34.41], [-5.13, 4.65, 34.41], [-6.97, 4.65, 33.17], [-2.65, 1.33, 33.17], [-5.53, 1.33, 33.17], [-4.1, 4.65, 33.17], [-6.56, 0.1, 33.17], [-3.07, 5.89, 33.17], [-6.56, 2.56, 33.17], [-3.06, 3.42, 33.17], [-5.13, 4.65, 31.93], [-4.5, 1.33, 31.93], [-7.38, 4.66, 31.06], [-8.0, 1.33, 31.05], [-4.1, 1.33, 29.82], [-5.53, 4.65, 29.81], [-2.65, 4.65, 29.82], [-6.97, 1.33, 29.83], [-3.69, 3.42, 29.82], [-5.94, 2.56, 29.82], [-3.69, 5.88, 29.81], [-5.94, 0.1, 29.82], [-8.01, 1.33, 28.6], [-7.38, 4.65, 28.58], [-4.5, 1.33, 27.71], [-5.12, 4.63, 27.71], [-6.97, 4.64, 26.47], [-2.67, 1.32, 26.49], [-5.51, 1.32, 26.45], [-4.12, 4.64, 26.44], [-6.57, 0.09, 26.49], [-3.08, 5.88, 26.48], [-6.55, 2.56, 26.51], [-3.07, 3.42, 26.41], [-5.18, 4.65, 25.22], [-4.47, 1.3, 25.22], [-1.43, 4.65, 44.43], [-2.44, 1.33, 44.42], [-9.81, 1.33, 43.16], [-11.33, 4.65, 43.16], [-8.36, 4.65, 43.34], [-1.27, 1.33, 43.34], [-9.47, 3.45, 43.35], [-0.16, 2.53, 43.35], [-9.47, 5.85, 43.35], [-0.16, 0.13, 43.35], [-2.19, 1.33, 41.98], [-1.68, 4.65, 41.98], [-10.24, 1.33, 41.1], [-10.9, 4.65, 41.1], [-1.23, 4.65, 39.88], [-8.39, 1.33, 39.88], [-11.28, 1.33, 39.87], [-9.86, 4.65, 39.87], [-0.8, 0.1, 39.87], [-8.83, 5.89, 39.87], [-0.8, 2.56, 39.87], [-8.83, 3.42, 39.87], [-10.88, 4.65, 38.64], [-10.26, 1.33, 38.64], [-1.62, 4.66, 37.76], [-2.25, 1.33, 37.76], [-9.85, 1.33, 36.52], [-11.29, 4.65, 36.52], [-8.41, 4.65, 36.52], [-1.22, 1.33, 36.52], [-9.44, 3.42, 36.52], [-0.19, 2.56, 36.52], [-9.44, 5.88, 36.52], [-0.19, 0.1, 36.52], [-2.25, 1.33, 35.28], [-1.62, 4.65, 35.28], [-10.26, 1.33, 34.41], [-10.88, 4.65, 34.41], [-1.22, 4.65, 33.17], [-8.41, 1.33, 33.17], [-11.28, 1.33, 33.17], [-9.86, 4.65, 33.17], [-0.81, 0.1, 33.17], [-8.82, 5.89, 33.17], [-0.81, 2.56, 33.17], [-8.82, 3.42, 33.17], [-10.88, 4.65, 31.93], [-10.26, 1.33, 31.93], [-1.62, 4.66, 31.06], [-2.25, 1.33, 31.05], [-9.86, 1.33, 29.83], [-11.28, 4.66, 29.81], [-8.41, 4.66, 29.82], [-1.22, 1.33, 29.82], [-9.44, 3.43, 29.82], [-0.18, 2.56, 29.82], [-9.44, 5.88, 29.82], [-0.18, 0.1, 29.82], [-2.25, 1.34, 28.59], [-1.62, 4.65, 28.59], [-10.27, 1.35, 27.71], [-10.86, 4.67, 27.7], [-1.2, 4.67, 26.48], [-8.42, 1.33, 26.53], [-11.27, 1.35, 26.44], [-9.88, 4.67, 26.41], [-0.8, 0.12, 26.47], [-8.81, 5.88, 26.41], [-0.82, 2.57, 26.44], [-8.83, 3.43, 26.42], [-10.92, 4.67, 25.19], [-10.25, 1.33, 25.2]], "largest_force_eV_per_A": 0.055}, "notes_on_the_results": {"warnings": ["The joined cell has rearranged, moving an atom of F in CaF₂ by 2.1 Å, and another search could end elsewhere."]}, "run_times": ["structure search with the learned potential PET-MAD and D3 (252 atoms): 1,269 s on 16 vCPUs (AMD EPYC).", "r²SCAN+rVV10 potentials and edges of a bulk crystal in our DFT code, 2 runs (3 to 12 atoms): 5 to 9 s each on 16 vCPUs (AMD EPYC, Intel Xeon).", "HSE06 band edges of a bulk crystal in our DFT code, 2 runs (3 to 12 atoms): 5 to 9 s each on 16 vCPUs (AMD EPYC, Intel Xeon).", "r²SCAN+rVV10 relaxation of a slab in our DFT code, 3 runs (108 to 252 atoms): 107 to 677 s each on 16 vCPUs (AMD EPYC).", "r²SCAN+rVV10 single point of a slab in our DFT code, 3 runs (108 to 252 atoms): 37 to 264 s each on 16 vCPUs (AMD EPYC)."]}